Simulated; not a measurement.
{"series": "Adsorption of water and the alcohols, ROH, on Si(111), with one Cl on each top Si atom", "what_changes": "the group R", "about": "These values are gathered from the members' own records, and the series may have further members that aren't given here. A pair of members is compared in the methods that have both. The methods disagree on it if two put it in opposite orders, each by more than any stated margin, and it's otherwise too close to tell if one is within that margin. Signs are counted likewise. A percentage is null where the mean size is within the margin. Agreement between methods doesn't show that they're right.", "quantities": [{"quantity": "adsorption energy, in eV", "methods_and_checks": ["Plane-wave PAW DFT, with one adsorbate in a periodic slab's cell. A learned potential proposed the poses, r²SCAN+rVV10 relaxed the best, and the other functionals took its lowest structure, which they relaxed again on metals and left as it was elsewhere, so another form may be lower in them. Each value is for the lowest structure found in which the adsorbate stays whole, counted from the clean slab and the free adsorbate, and is negative for binding. A member that reacted in every start, or in effect in its lowest structure, is missing. Reactions weren't searched for and no barrier was calculated, so a member with no remark on a lower product may be only metastable too. Members can also differ in their cell, as each one's coverage shows, and unlike surfaces in their slab's thickness and in how fully they're ended."], "members": [{"member": "H2O", "note": "0.9 per nm²; no bond to the surface; its class is unchecked against measurements", "r²SCAN+rVV10": -0.14, "rev-vdW-DF2": -0.12, "RPBE-D3": -0.13, "HSE06-D3": -0.12, "ωB97M-V": -0.13}, {"member": "MeOH", "note": "0.9 per nm²; no bond to the surface; its class is unchecked against measurements", "r²SCAN+rVV10": -0.22, "rev-vdW-DF2": -0.18, "RPBE-D3": -0.2, "HSE06-D3": -0.2, "ωB97M-V": -0.21}, {"member": "EtOH", "note": "0.9 per nm²; no bond to the surface; its class is unchecked against measurements", "r²SCAN+rVV10": -0.24, "rev-vdW-DF2": -0.22, "RPBE-D3": -0.23, "HSE06-D3": -0.24, "ωB97M-V": -0.25}, {"member": "iPrOH", "note": "0.9 per nm²; no bond to the surface; its class is unchecked against measurements", "r²SCAN+rVV10": -0.27, "rev-vdW-DF2": -0.24, "RPBE-D3": -0.24, "HSE06-D3": -0.26, "ωB97M-V": -0.29}], "agreement": {"margin": 0.05, "all methods": {"on_each_member's_sign": {"agree": 4, "disagree": 0}, "on_each_pair's_order": {"agree": 3, "disagree": 0, "too_close_to_tell": 3}}, "rev-vdW-DF2 against r²SCAN+rVV10": {"on_each_member's_sign": {"agree": 4, "disagree": 0}, "on_each_pair's_order": {"agree": 3, "disagree": 0, "too_close_to_tell": 3}, "mean_difference": 0.0275, "mean_absolute_difference_as_percent_of_the_mean_size": 12.6, "mean_absolute_difference_in_changes_between_members_as_percent_of_their_mean_size": 17.1}, "RPBE-D3 against r²SCAN+rVV10": {"on_each_member's_sign": {"agree": 4, "disagree": 0}, "on_each_pair's_order": {"agree": 3, "disagree": 0, "too_close_to_tell": 3}, "mean_difference": 0.0175, "mean_absolute_difference_as_percent_of_the_mean_size": 8.0, "mean_absolute_difference_in_changes_between_members_as_percent_of_their_mean_size": 17.1}, "HSE06-D3 against r²SCAN+rVV10": {"on_each_member's_sign": {"agree": 4, "disagree": 0}, "on_each_pair's_order": {"agree": 3, "disagree": 0, "too_close_to_tell": 3}, "mean_difference": 0.0125, "mean_absolute_difference_as_percent_of_the_mean_size": 5.7, "mean_absolute_difference_in_changes_between_members_as_percent_of_their_mean_size": 17.1}, "ωB97M-V against r²SCAN+rVV10": {"on_each_member's_sign": {"agree": 4, "disagree": 0}, "on_each_pair's_order": {"agree": 3, "disagree": 0, "too_close_to_tell": 3}, "mean_difference": -0.0025, "mean_absolute_difference_as_percent_of_the_mean_size": 5.7, "mean_absolute_difference_in_changes_between_members_as_percent_of_their_mean_size": 26.8}}}]}